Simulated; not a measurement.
{"series": "Ordered monolayers: R = octadecyl; bare TiN(100); 4.48 molecules per nm²", "what_changes": "the head", "about": "These values are gathered from the members' own records, and the series may have further members that aren't given here. A pair of members is compared in the methods that have both. The methods disagree on it if two put it in opposite orders, each by more than any stated margin, and it's otherwise too close to tell if one is within that margin. Signs are counted likewise. A percentage is null where the mean size is within the margin. Agreement between methods doesn't show that they're right.", "quantities": [{"quantity": "the energy of the equation, per molecule, in eV", "methods_and_checks": ["Plane-wave PAW DFT in VASP 6.6.1, at 0 K with no vibrations. rev-vdW-DF2 relaxed the structures, and r²SCAN+rVV10, optB88-vdW and BEEF-vdW are single points on those. These calculations missed our marks against measured monolayers, as their changes of work function are off by 69 to 87%, mostly too negative, and their energies are unchecked. A second, harder search of 55 random layers found a packing over 0.1 eV lower for 3 of them, by up to 0.3 eV (16%). It moved their changes of work function, which depend strongly on the packing, by about 0.14 eV (12%) on average, and by up to 1.6 eV."], "members": [{"member": "R–COOH → RCOO* + ½ H₂", "rev-vdW-DF2": -3.78, "r²SCAN+rVV10": -4.02, "optB88-vdW": -4.57, "BEEF-vdW": -3.41}, {"member": "R–C≡CH → RCC* + ½ H₂", "rev-vdW-DF2": -1.8, "r²SCAN+rVV10": -1.96, "optB88-vdW": -2.52, "BEEF-vdW": -1.58}, {"member": "R–NH₂ → RNH₂*", "rev-vdW-DF2": -2.3, "r²SCAN+rVV10": -2.4, "optB88-vdW": -2.96, "BEEF-vdW": -1.74}, {"member": "R–OH → RO* + ½ H₂", "rev-vdW-DF2": -2.75, "r²SCAN+rVV10": -2.94, "optB88-vdW": -3.51, "BEEF-vdW": -2.41}, {"member": "R–PO(OH)₂ → RPO₃* + H₂", "note": "One of the face's Ti has moved by 0.8 Å under the layer, and the values include that change of the face.", "rev-vdW-DF2": -3.98, "r²SCAN+rVV10": -4.39, "optB88-vdW": -4.89, "BEEF-vdW": -3.43}, {"member": "R–PO(OH)₂ → RPO₃H* + ½ H₂", "rev-vdW-DF2": -4.55, "r²SCAN+rVV10": -4.93, "optB88-vdW": -5.39, "BEEF-vdW": -3.76}, {"member": "R–SH → RS* + ½ H₂", "rev-vdW-DF2": -2.68, "r²SCAN+rVV10": -2.86, "optB88-vdW": -3.4, "BEEF-vdW": -2.01}, {"member": "R–SO₃H → RSO₃* + ½ H₂", "rev-vdW-DF2": -4.09, "r²SCAN+rVV10": -4.47, "optB88-vdW": -4.94, "BEEF-vdW": -3.42}], "agreement": {"margin": 0.1, "all methods": {"on_each_member's_sign": {"agree": 8, "disagree": 0}, "on_each_pair's_order": {"agree": 24, "disagree": 0, "too_close_to_tell": 4}}, "r²SCAN+rVV10 against rev-vdW-DF2": {"on_each_member's_sign": {"agree": 8, "disagree": 0}, "on_each_pair's_order": {"agree": 26, "disagree": 0, "too_close_to_tell": 2}, "mean_difference": -0.255, "mean_absolute_difference_as_percent_of_the_mean_size": 7.9, "mean_absolute_difference_in_changes_between_members_as_percent_of_their_mean_size": 11.8}, "optB88-vdW against rev-vdW-DF2": {"on_each_member's_sign": {"agree": 8, "disagree": 0}, "on_each_pair's_order": {"agree": 26, "disagree": 0, "too_close_to_tell": 2}, "mean_difference": -0.781, "mean_absolute_difference_as_percent_of_the_mean_size": 24.1, "mean_absolute_difference_in_changes_between_members_as_percent_of_their_mean_size": 8.4}, "BEEF-vdW against rev-vdW-DF2": {"on_each_member's_sign": {"agree": 8, "disagree": 0}, "on_each_pair's_order": {"agree": 24, "disagree": 0, "too_close_to_tell": 4}, "mean_difference": 0.521, "mean_absolute_difference_as_percent_of_the_mean_size": 16.1, "mean_absolute_difference_in_changes_between_members_as_percent_of_their_mean_size": 19.8}}}, {"quantity": "the change of work function, in eV"}]}